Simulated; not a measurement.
{"material": "P6/mmm ScB₂(0001) on Fd-3m CoAl₂O₄(111)", "family": "metals on semiconductors and insulators", "design": {"substrate": "CoAl2O4", "film": "ScB2", "fit": 1}, "method": "One abrupt interface between two stoichiometric slabs in vacuum, at 0 K, with the film strained to the substrate. Indices are on the axes of each space group's standard setting. Each crystal was relaxed beforehand in r²SCAN+rVV10 in VASP. The learned potential PET-MAD ranked its faces and endings, and with D3 chose the arrangement, and but for magnetic metals and some other magnets set the film's thinning and inner displacements and each slab's far face, which DFT holds as they are. r²SCAN+rVV10 in our DFT code (PAW, 480 eV, dipole correction) relaxed up to 6 Å on each side of the interface, and the same atoms of each slab alone, for up to three pairs of endings. The values are those of the pair with the highest work of separation less the cost of its two cuts, which is the potential's less what the bare slabs gain in DFT. Band edges are those of the unstrained bulk crystals in HSE06, plus any spin–orbit shift from r²SCAN in VASP, lined up by the atoms' potentials in each slab's middle, and followed to the interface along any field there.", "check_against_measurements": {"summary": "The barriers were compared with published measurements on 249 pairs, whatever face was measured and with a pair's two barriers related by its measured gap, and were 0.45 eV off for electrons and 0.53 for holes (root mean square), with the largest misses on wide gaps. Their differences between two substrates under one metal beat predicting none, though for electrons only narrowly without the gaps of over 5 eV, but those between two metals on one substrate didn't: they were 0.44 eV off against 0.38, though 70% of those measured at 0.2 eV or more had the right sign. The works were compared with those of 62 pairs, mostly from liquid drops on ceramics or glass and then raised by 28% (the median by which the solid metals' calculated surface energies exceed their liquids' measured surface tensions), and were 0.76 J/m² too high on average, most of all on nitrides, SiC and diamond, and their differences were worse than predicting none (1.04 against 0.54 J/m²). The dipole is unchecked. Where two metals' barriers were calculated to differ by 0.65 eV or more, the measured difference was typically a third of that, so a ranking of metals is the calculation's, and may not hold in real contacts. The 25 electron barriers that were calculated at 0.6 eV or less, with 1.5 eV or more for holes, were 0.5 eV too low on average. About a fifth of the library was added after this comparison: most of its magnets, ordered alloys and semimetals, every crystal of over 24 atoms, and those with Pr, Nd or a noble gas. Eleven electron barriers with those metals, seven of them Cr's, were then 0.77 eV off, or 0.43 without Cr on BN, which was 2.2 eV too low. Three more were stopped unfinished.", "properties": {"electron barrier": {"bar": "missed, with an error in a change of substrate of 0.63 eV, against a bar of 0.40 and 1.31 for predicting no change", "least_change_taken_as_resolved": "0.65 eV"}, "hole barrier": {"bar": "missed, with an error in a change of substrate of 0.80 eV, against a bar of 0.40 and 1.71 for predicting no change", "least_change_taken_as_resolved": "0.8 eV"}}, "failed": {"a barrier's change between two metals on one substrate": "an error of 0.44 eV, against a bar of 0.40 and 0.38 for predicting no change", "work of separation": "an error in a change of 1.04 J/m², against a bar of 0.45 and 0.54 for predicting no change"}}, "known_limit": "Against measurements of liquid metals on crystals with a gap, this method's works of separation did worse than predicting no change. They are those of ideal, clean faces, and can be many times the measured ones, above all on diamond, SiC and nitrides. Our DFT code often warns that a k-mesh, which is shifted off Γ, lacks the crystal's symmetry. For 107 bulk crystals with that warning, the HSE06 gaps were within 0.1 eV of VASP's. Its effect on the slabs is untested.", "warnings": ["HSE06 can miss a magnet's gap by over 1 eV. It makes those of iron(III)'s and chromium(III)'s oxides too wide, and those of manganese(II)'s compounds too narrow.", "Nothing tests how far the two crystals would react in time, or whether this interface could be grown. Other faces, endings or oxygen contents can give very different values."], "caution": "Some of these results are doubtful; see the notes after them.", "substrate": {"formula": "CoAl2O4", "space_group": "Fd-3m", "lattice_lengths_A": [8.068, 8.068, 8.068], "face": "(111)", "cells_in_the_ending": 2, "outer_planes_before_relaxing": "O, Al at 1.2 Å, Co₂ at 1.8 Å, O₇ at 2.5 Å", "on_the_relaxed_bare_face": "each element's outermost atom lies at a depth of 0.0 Å for O, 1.1 Å for Co and 1.3 Å for Al", "space_group_note": "The group is that without the spins. The cell was relaxed in a magnetic order of lower symmetry.", "hse06_gap_eV": 5.09, "r2scan_rvv10_gap_without_spin_orbit_coupling_eV": 2.26, "spin_orbit_coupling_included": false, "bare_ionisation_energy_eV": 7.32, "bare_electron_affinity_eV": 2.23}, "film": {"formula": "ScB2", "space_group": "P6/mmm", "lattice_lengths_A": [3.143, 3.143, 3.53], "face": "(0001)", "cells_in_the_ending": 1, "outer_planes_before_relaxing": "B₂, Sc at 1.8 Å", "on_the_relaxed_bare_face": "each element's outermost atom lies at a depth of 0.0 Å for B and 1.5 Å for Sc", "note": "The lattice lengths are the unstrained crystal's, and the bare levels the strained film's.", "bare_work_function_eV": 5.5}, "fit": "6 cells of ScB₂(0001) on 2 of CoAl₂O₄(111), with [1-100] along [10-1], in 56.4 Å² and 184 atoms; the film is strained by +4.8% and +4.8% in the plane and −1.4% along its normal", "values": {"electron_barrier_eV": 3.49, "hole_barrier_eV": 1.6, "work_of_separation_J_per_m2": 2.38, "shortest_distance_across_A": 1.39, "interface_dipole_eV": -0.21}, "standard_errors": {}, "definitions": {"electron_barrier_eV": "The substrate's conduction edge less the Fermi level.", "hole_barrier_eV": "The Fermi level less the substrate's valence edge.", "work_of_separation_J_per_m2": "The energy to part the interface into two relaxed slabs, with the film still strained.", "shortest_distance_across_A": "The shortest distance between an atom of the substrate and one of the film.", "interface_dipole_eV": "How far joining raises the film's levels against the substrate's, from where a common vacuum level puts them."}, "search": ["the learned potential PET-MAD, with D3's dispersion, relaxed 32 placings of 4 pairs of endings, and has a work of separation of 2.26 J/m² for this one", "CoAl₂O₄(111) is made neutral by a partly filled outer plane, and ends, before relaxing and in 2 cells of its face, in O, Al at 1.2 Å, Co₂ at 1.8 Å, O₇ at 2.5 Å", "ScB₂ ends, before relaxing and in one cell of its face, in B₂, Sc at 1.8 Å", "the potential has no spin, and was given Zn in place of Co"], "other_endings": ["in the same DFT with ScB₂ ending in Sc, B₂ at 1.8 Å, which ranks 0.15 J/m² behind: electron barrier 2.84 eV, hole barrier 2.25 eV, dipole −0.86 eV and work of separation 2.24 J/m², with a bare work function of 4.20 eV for ScB₂ and Sc–O nearest across (its joined cell's furthest atom, of O, moved 1.52 Å; less sure, for states deep in a bare slab's gap, a rearranged joined cell and a rearranged bare slab)", "in the same DFT with CoAl₂O₄ ending in O, Co at 0.6 Å, Al at 1.2 Å, Co at 1.8 Å and ScB₂ ending in Sc, B₂ at 1.8 Å, which ranks 0.16 J/m² behind: electron barrier 2.73 eV, hole barrier 2.36 eV, dipole −0.75 eV and work of separation 2.23 J/m², with a bare ionisation energy of 7.32 eV for CoAl₂O₄, a bare work function of 4.20 eV for ScB₂ and Sc–O nearest across (its joined cell's furthest atom, of Co, moved 3.04 Å; less sure, for states deep in a bare slab's gap, a rearranged joined cell, a rearranged bare slab and the start of a reaction or of mixing)"], "bonding": "shortest distance across 1.39 Å (B–O, the film's atom first); contacts within 1.17 times their covalent radii and 0.7 Å of both atoms' shortest: B–O 3.5 per nm² at 1.39–1.40 Å, B–Co 7.1 per nm² at 2.05–2.31 Å, B–Al 3.5 per nm² at 2.07–2.37 Å", "magnetism": ["bulk CoAl₂O₄ is antiferromagnetic, with 2.6 µB on Co, which came lowest from 2 collinear starts in VASP's r²SCAN before it was relaxed, by 16 meV for each magnetic atom; longer and non-collinear orders weren't tried, and the real crystal's may differ", "in our DFT code's spheres, which differ from VASP's, its magnetic atoms nearest the interface have 2.2 to 2.4 µB on Co, against 2.3 to 2.4 µB on Co at the bare face; inside the slab they have 2.4 µB on Co", "CoAl₂O₄'s cells are counted as magnetic ones, and its slab's moments needn't cancel", "with spins started as in the bulk, the joined cell has −0.7 µB, and its parts 0.0"], "moments_of_the_structures_atoms_bohr_magnetons": [0.09, 0.0, 2.35, 2.35, 0.05, 0.07, 0.07, 0.1, 0.06, 0.03, -0.01, -0.0, -0.0, 0.0, 0.0, 0.0, 0.0, 0.05, 0.05, -0.05, -0.06, -0.05, -0.06, -0.05, -0.05, -2.41, -2.39, -0.0, -0.0, 2.44, 2.42, 0.06, 0.06, 0.06, 0.05, 0.06, 0.06, -0.06, -0.06, -0.0, -0.0, -0.0, -0.0, -0.0, -0.0, 0.06, 0.06, -0.06, -0.06, -0.06, -0.06, -0.06, -0.06, -2.42, -2.42, -0.0, 0.0, 2.43, 2.43, 0.06, 0.06, 0.06, 0.06, 0.06, 0.06, -0.06, -0.06, 0.0, 0.0, 0.0, 0.0, 0.0, 0.0, 0.06, 0.06, -0.06, -0.06, -0.06, -0.06, -0.06, -0.06, -2.45, -2.44, 0.0, 0.0, 2.45, 2.45, 0.05, 0.06, 0.06, 0.06, 0.06, 0.06, -0.05, -0.06, -0.0, -0.0, -0.0, -0.0, 0.0, -0.0, 0.01, 0.01, -0.06, -0.11, -0.04, -0.1, -0.06, -2.17, -2.35, -0.0, -0.0, -0.05, 0.0, -0.01, -0.01, -0.0, -0.0, -0.0, -0.0, -0.0, -0.01, 0.0, -0.01, -0.06, -0.01, 0.0, -0.01, -0.0, -0.0, -0.0, -0.0, -0.0, -0.0, -0.01, -0.02, -0.05, 0.0, 0.0, -0.01, -0.0, -0.0, -0.0, -0.0, -0.0, -0.0, 0.0, -0.0, -0.06, 0.0, 0.0, -0.01, -0.0, -0.0, -0.0, -0.0, -0.0, -0.0, 0.01, 0.01, -0.05, 0.0, -0.0, -0.01, -0.0, -0.0, -0.0, -0.0, -0.0, -0.0, 0.01, -0.01, -0.06, -0.01, 0.0, -0.01, -0.0, -0.0, 0.0, -0.0, 0.0, 0.01, -0.01, 0.01], "structure": {"cell_A": [[5.705, 0.0, 0.0], [0.0, 9.881, 0.0], [0.0, 0.0, 48.0]], "symbols": "O Al Co Co O O O O O O O Al Al Al Al Al Al O O O O O O O O Co Co Al Al Co Co O O O O O O O O Al Al Al Al Al Al O O O O O O O O Co Co Al Al Co Co O O O O O O O O Al Al Al Al Al Al O O O O O O O O Co Co Al Al Co Co O O O O O O O O Al Al Al Al Al Al O O O O O O O Co Co Al O Sc B B Sc B B Sc B B Sc B B Sc B B Sc B B Sc B B Sc B B Sc B B Sc B B Sc B B Sc B B Sc B B Sc B B Sc B B Sc B B Sc B B Sc B B Sc B B Sc B B Sc B B Sc B B Sc B B Sc B B", "substrate_atoms": 112, "positions_from_the_learned_potential_A": [[3.5, 2.95, 7.27], [2.92, 1.98, 8.54], [3.98, 4.38, 8.38], [0.01, 0.04, 9.22], [4.41, 5.75, 9.59], [2.81, 3.25, 9.81], [1.59, 1.06, 9.4], [0.01, 8.13, 9.62], [4.1, 0.99, 9.53], [5.61, 3.37, 9.8], [2.78, 8.29, 9.7], [4.23, 2.52, 10.8], [5.47, 4.9, 10.8], [1.35, 2.59, 10.69], [1.38, 7.63, 10.7], [2.87, 0.0, 10.65], [4.22, 7.39, 10.41], [0.08, 6.55, 11.54], [2.8, 1.61, 11.65], [1.18, 4.08, 11.83], [2.81, 6.8, 11.72], [4.35, 4.02, 11.94], [4.12, 8.98, 11.76], [5.68, 1.84, 11.8], [1.58, 9.07, 11.82], [2.75, 5.02, 12.43], [5.65, 0.02, 12.46], [5.69, 3.3, 13.06], [2.88, 8.25, 12.98], [0.01, 6.59, 13.54], [2.85, 1.64, 13.59], [1.59, 7.51, 14.25], [0.0, 4.75, 14.25], [4.12, 7.51, 14.25], [4.44, 2.56, 14.25], [2.85, 9.69, 14.25], [1.26, 2.56, 14.25], [2.85, 4.94, 14.38], [0.0, 9.88, 14.38], [1.43, 4.12, 15.34], [2.85, 6.59, 15.34], [4.28, 4.12, 15.34], [4.28, 9.06, 15.34], [0.0, 1.65, 15.34], [1.43, 9.06, 15.34], [2.85, 8.23, 16.31], [0.0, 3.29, 16.31], [4.12, 5.67, 16.44], [0.0, 8.42, 16.44], [1.59, 5.67, 16.44], [1.26, 0.73, 16.44], [2.85, 3.48, 16.44], [4.44, 0.73, 16.44], [0.0, 6.59, 17.09], [2.85, 1.65, 17.09], [2.85, 4.94, 17.67], [0.0, 9.88, 17.67], [2.85, 8.23, 18.26], [0.0, 3.29, 18.26], [4.44, 9.15, 18.9], [2.85, 6.4, 18.9], [1.26, 9.15, 18.9], [1.59, 4.21, 18.9], [0.0, 1.46, 18.9], [4.12, 4.21, 18.9], [0.0, 6.59, 19.04], [2.85, 1.65, 19.04], [4.28, 5.76, 20.0], [0.0, 8.23, 20.0], [1.43, 5.76, 20.0], [1.43, 0.82, 20.0], [2.85, 3.29, 20.0], [4.28, 0.82, 20.0], [0.0, 0.0, 20.97], [2.85, 4.94, 20.97], [1.26, 7.32, 21.1], [2.85, 0.19, 21.1], [4.44, 7.32, 21.1], [4.12, 2.38, 21.1], [0.0, 5.13, 21.1], [1.59, 2.38, 21.1], [2.86, 8.23, 21.8], [5.7, 3.3, 21.78], [0.01, 6.58, 22.34], [2.84, 1.66, 22.32], [5.62, 9.81, 22.93], [2.8, 4.91, 22.91], [1.49, 0.95, 23.45], [5.65, 8.01, 23.57], [4.06, 0.88, 23.57], [4.43, 5.76, 23.47], [2.84, 3.09, 23.55], [1.25, 5.85, 23.54], [2.95, 8.29, 23.79], [5.68, 3.27, 23.73], [1.36, 7.39, 24.85], [2.61, 0.06, 24.57], [4.21, 7.17, 24.61], [4.2, 2.4, 24.7], [5.7, 4.95, 24.64], [1.43, 2.46, 24.65], [2.79, 1.58, 25.59], [5.62, 6.54, 25.61], [5.69, 1.79, 25.79], [1.45, 9.04, 25.62], [1.29, 4.03, 25.77], [2.84, 6.67, 25.65], [4.38, 4.01, 25.78], [0.48, 0.13, 26.82], [2.86, 5.07, 26.63], [5.69, 3.32, 26.78], [2.99, 1.93, 28.66], [4.39, 1.11, 40.73], [0.59, 1.11, 39.09], [5.34, 2.75, 39.09], [4.39, 1.11, 37.32], [0.59, 1.11, 35.59], [5.34, 2.76, 35.59], [4.39, 1.11, 33.85], [0.58, 1.11, 32.1], [5.36, 2.74, 32.11], [4.33, 1.11, 30.31], [0.47, 1.0, 28.77], [5.44, 2.89, 28.81], [4.39, 4.4, 40.73], [0.59, 4.4, 39.09], [5.34, 6.05, 39.09], [4.39, 4.4, 37.32], [0.59, 4.4, 35.59], [5.34, 6.05, 35.59], [4.39, 4.4, 33.85], [0.62, 4.39, 32.13], [5.35, 6.06, 32.15], [4.46, 4.48, 30.45], [0.67, 4.44, 28.8], [5.38, 6.06, 28.77], [1.54, 2.76, 40.73], [3.44, 2.75, 39.09], [2.49, 4.4, 39.09], [1.54, 2.76, 37.32], [3.44, 2.75, 35.59], [2.49, 4.4, 35.59], [1.54, 2.75, 33.85], [3.45, 2.76, 32.08], [2.5, 4.4, 32.13], [1.6, 2.74, 30.29], [3.67, 3.13, 28.66], [2.59, 4.56, 28.77], [4.39, 7.7, 40.73], [0.59, 7.69, 39.09], [5.34, 9.34, 39.09], [4.39, 7.7, 37.32], [0.59, 7.7, 35.59], [5.34, 9.34, 35.59], [4.39, 7.69, 33.85], [0.58, 7.69, 32.15], [5.32, 9.35, 32.13], [4.38, 7.68, 30.35], [0.56, 7.66, 28.79], [5.24, 9.32, 28.76], [1.54, 6.05, 40.73], [3.44, 6.05, 39.09], [2.49, 7.69, 39.09], [1.54, 6.05, 37.32], [3.44, 6.05, 35.59], [2.49, 7.7, 35.59], [1.54, 6.05, 33.85], [3.44, 6.06, 32.15], [2.49, 7.69, 32.15], [1.55, 6.06, 30.38], [3.45, 6.06, 28.78], [2.46, 7.67, 28.81], [1.54, 9.34, 40.73], [3.44, 9.34, 39.09], [2.49, 1.11, 39.09], [1.54, 9.34, 37.32], [3.44, 9.34, 35.59], [2.49, 1.11, 35.59], [1.54, 9.34, 33.85], [3.44, 9.34, 32.13], [2.48, 1.1, 32.09], [1.47, 9.25, 30.42], [3.34, 9.18, 28.77], [2.27, 0.74, 28.64]], "relaxed_positions_A": [[3.5, 2.95, 7.27], [2.92, 1.98, 8.54], [3.98, 4.38, 8.38], [0.01, 0.04, 9.22], [4.41, 5.75, 9.59], [2.81, 3.25, 9.81], [1.59, 1.06, 9.4], [0.01, 8.13, 9.62], [4.1, 0.99, 9.53], [5.61, 3.37, 9.8], [2.78, 8.29, 9.7], [4.23, 2.52, 10.8], [5.47, 4.9, 10.8], [1.35, 2.59, 10.69], [1.38, 7.63, 10.7], [2.87, 0.0, 10.65], [4.22, 7.39, 10.41], [0.08, 6.55, 11.54], [2.8, 1.61, 11.65], [1.18, 4.08, 11.83], [2.81, 6.8, 11.72], [4.35, 4.02, 11.94], [4.12, 8.98, 11.76], [5.68, 1.84, 11.8], [1.58, 9.07, 11.82], [2.75, 5.02, 12.43], [5.65, 0.02, 12.46], [5.69, 3.3, 13.06], [2.88, 8.25, 12.98], [0.01, 6.59, 13.54], [2.85, 1.64, 13.59], [1.59, 7.51, 14.25], [0.0, 4.75, 14.25], [4.12, 7.51, 14.25], [4.44, 2.56, 14.25], [2.85, 9.69, 14.25], [1.26, 2.56, 14.25], [2.85, 4.94, 14.38], [0.0, 9.88, 14.38], [1.43, 4.12, 15.34], [2.85, 6.59, 15.34], [4.28, 4.12, 15.34], [4.28, 9.06, 15.34], [0.0, 1.65, 15.34], [1.43, 9.06, 15.34], [2.85, 8.23, 16.31], [0.0, 3.29, 16.31], [4.12, 5.67, 16.44], [0.0, 8.42, 16.44], [1.59, 5.67, 16.44], [1.26, 0.73, 16.44], [2.85, 3.48, 16.44], [4.44, 0.73, 16.44], [0.0, 6.59, 17.09], [2.85, 1.65, 17.09], [2.85, 4.94, 17.67], [0.0, 9.88, 17.67], [2.85, 8.23, 18.26], [0.0, 3.29, 18.26], [4.44, 9.15, 18.9], [2.85, 6.4, 18.9], [1.26, 9.15, 18.9], [1.59, 4.21, 18.9], [0.0, 1.46, 18.9], [4.12, 4.21, 18.9], [0.0, 6.59, 19.04], [2.85, 1.65, 19.04], [4.28, 5.76, 20.0], [0.0, 8.23, 20.0], [1.43, 5.76, 20.0], [1.43, 0.82, 20.0], [2.85, 3.29, 20.0], [4.28, 0.82, 20.0], [0.0, 0.0, 20.97], [2.85, 4.94, 20.97], [1.26, 7.32, 21.1], [2.85, 0.19, 21.1], [4.44, 7.32, 21.1], [4.12, 2.38, 21.1], [0.0, 5.13, 21.1], [1.59, 2.38, 21.1], [2.86, 8.24, 21.82], [5.71, 3.3, 21.79], [0.01, 6.58, 22.34], [2.84, 1.65, 22.32], [5.63, 9.82, 22.92], [2.8, 4.91, 22.91], [1.5, 0.95, 23.47], [5.65, 8.01, 23.58], [4.06, 0.87, 23.58], [4.44, 5.76, 23.48], [2.85, 3.09, 23.56], [1.25, 5.85, 23.55], [2.93, 8.28, 23.84], [5.69, 3.26, 23.76], [1.36, 7.39, 24.86], [2.62, 0.06, 24.6], [4.22, 7.16, 24.63], [4.22, 2.4, 24.71], [5.72, 4.95, 24.67], [1.44, 2.47, 24.68], [2.81, 1.58, 25.61], [5.62, 6.55, 25.62], [5.7, 1.78, 25.82], [1.43, 9.06, 25.65], [1.31, 4.03, 25.8], [2.84, 6.63, 25.66], [4.39, 4.02, 25.77], [0.45, 0.11, 26.89], [2.93, 5.07, 26.7], [5.69, 3.33, 26.81], [2.95, 1.92, 28.68], [4.38, 1.11, 40.72], [0.58, 1.11, 39.08], [5.33, 2.75, 39.08], [4.38, 1.11, 37.31], [0.58, 1.11, 35.58], [5.33, 2.76, 35.58], [4.38, 1.11, 33.84], [0.57, 1.11, 32.12], [5.34, 2.74, 32.12], [4.32, 1.11, 30.29], [0.45, 1.0, 28.74], [5.4, 2.89, 28.82], [4.38, 4.4, 40.72], [0.58, 4.4, 39.08], [5.33, 6.05, 39.08], [4.38, 4.4, 37.31], [0.58, 4.4, 35.58], [5.33, 6.05, 35.58], [4.38, 4.4, 33.84], [0.6, 4.4, 32.13], [5.34, 6.06, 32.15], [4.43, 4.47, 30.45], [0.62, 4.45, 28.81], [5.37, 6.04, 28.74], [1.53, 2.76, 40.72], [3.43, 2.75, 39.08], [2.48, 4.4, 39.08], [1.53, 2.76, 37.31], [3.43, 2.75, 35.58], [2.48, 4.4, 35.58], [1.53, 2.75, 33.84], [3.43, 2.75, 32.09], [2.48, 4.4, 32.14], [1.57, 2.75, 30.28], [3.65, 3.13, 28.6], [2.58, 4.54, 28.75], [4.38, 7.7, 40.72], [0.58, 7.69, 39.08], [5.33, 9.34, 39.08], [4.38, 7.7, 37.31], [0.58, 7.7, 35.58], [5.33, 9.34, 35.58], [4.38, 7.69, 33.84], [0.57, 7.69, 32.14], [5.31, 9.35, 32.13], [4.37, 7.67, 30.3], [0.57, 7.64, 28.78], [5.21, 9.32, 28.7], [1.53, 6.05, 40.72], [3.43, 6.05, 39.08], [2.48, 7.69, 39.08], [1.53, 6.05, 37.31], [3.43, 6.05, 35.58], [2.48, 7.7, 35.58], [1.53, 6.05, 33.84], [3.44, 6.05, 32.15], [2.48, 7.69, 32.15], [1.56, 6.06, 30.34], [3.45, 6.05, 28.73], [2.46, 7.67, 28.78], [1.53, 9.34, 40.72], [3.43, 9.34, 39.08], [2.48, 1.11, 39.08], [1.53, 9.34, 37.31], [3.43, 9.34, 35.58], [2.48, 1.11, 35.58], [1.53, 9.34, 33.84], [3.43, 9.34, 32.13], [2.47, 1.1, 32.09], [1.46, 9.27, 30.39], [3.31, 9.18, 28.75], [2.25, 0.73, 28.58]], "largest_force_eV_per_A": 0.219}, "notes_on_the_results": {"warnings": ["The slab of CoAl₂O₄ carries a field, by which its levels are put 0.16 eV higher at the interface than in its middle. The values are less sure for that.", "Alone, the slab of CoAl₂O₄ has states deep in its gap, as a face that isn't fully reconstructed does. Its bare levels, the dipole and the work may therefore be far from a real surface's, and so may the line-up where the crystals hardly bond.", "The joined cell has rearranged, moving an atom of O in CoAl₂O₄ by 1.9 Å, and another search could end elsewhere.", "The crystals have begun to react or mix, and the values include that. These atoms have lost at least half of their shortest bonds to their own crystal, and are bonded to the other: 1 O of CoAl₂O₄ (from Al to B).", "Alone, the slab of CoAl₂O₄ has rearranged, moving an atom of Co by 1.5 Å. Its bare levels are that slab's, and the work is measured against it.", "Relaxation hadn't settled in the joined cell (0.22 eV/Å)."]}, "run_times": ["structure search with the learned potential PET-MAD and D3 (184 atoms): 712 s on 16 vCPUs (AMD EPYC).", "r²SCAN+rVV10 potentials and edges of a bulk crystal in our DFT code (14 atoms): 10 s on 16 vCPUs (AMD EPYC).", "HSE06 band edges of a bulk crystal in our DFT code (14 atoms): 35 s on 16 vCPUs (AMD EPYC).", "r²SCAN+rVV10 relaxation of a slab in our DFT code, 9 runs (72 to 184 atoms): 61 to 4,304 s each on 16 vCPUs (AMD EPYC, Intel Xeon).", "r²SCAN+rVV10 single point of a slab in our DFT code, 3 runs (184 atoms): 683 to 950 s each on 60 vCPUs (AMD EPYC).", "r²SCAN+rVV10 single point of a slab in our DFT code, 4 runs (72 to 112 atoms): 57 to 442 s each on 16 vCPUs (AMD EPYC)."]}